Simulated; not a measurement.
{"formula": "PtV4S8", "space_group": "P6_3/mmc", "property": "orbital make-up of the electronic states", "method": {"name": "r²SCAN, with Löwdin's projections of the states", "program": "our DFT code", "known_error": "In our tests on 61 crystals, our DFT code and VASP agreed within 0.05 eV on a centre and 1 point on a share nine times in ten, but another choice of orbitals often changes a share by 10 to 60% of itself, and typically moves a centre by 0.1 eV, or by 0.3 for an early metal's d and 0.7 for a metal's p."}, "notes": ["Our DFT code projects the states on free atoms' orbitals, made orthogonal by Löwdin's method, and our own script averages over energy, so counts and shares are approximate.", "A shell's centre is the mean energy of the middle 80% of its filled states, over all its element's atoms, and its marks are the means around their 10% and 90% points. Its count includes its share of the bonds, so a formally empty shell has one too.", "Energies are from the Fermi level, and states are counted down to −12 eV, or −17 for V 3d and S 3p. A shell may have gaps between its marks, so its centre is a mean and needn't be a level. Weight in a distant band can pull a mark far out, and the centre too.", "Densities of states are of both spins, and are converged to about 5%, except beside narrow peaks and in dips. Those at the Fermi level are averaged over about 0.1 eV, so beside a steep edge they take in its tail.", "The rest of the states lies in shells that aren't named, such as most elements' outer s, or in no orbital, as between the atoms. Most metals' empty p shells aren't projected on, so their neighbours' counts and shares take in part of that weight.", "These states are calculated without spin–orbit coupling, which would split Pt 5d.", "The remaining notes are on the crystal's structure and ground state.", "Without a U, r²SCAN can turn an insulating sulfide or selenide with moments into a metal, as r²SCAN did GaV₄S₈ in our tests, though most such metals had no gap in HSE06 either.", "r²SCAN can give a metal moments that are too large, or that the real one lacks, and can choose the wrong order."], "values": {"filled_shells": {"Pt 5d": {"electrons_per_atom": 8.5, "centre_eV": -4.29, "lower_mark_eV": -6.7, "upper_mark_eV": -1.6}, "V 3d": {"electrons_per_atom": 3.9, "centre_eV": -2.56, "lower_mark_eV": -7.1, "upper_mark_eV": -0.4}, "S 3p": {"electrons_per_atom": 4.4, "centre_eV": -4.13, "lower_mark_eV": -6.6, "upper_mark_eV": -1.8}}, "states_at_the_fermi_level_per_eV_per_atom": 0.4, "mean_states_per_eV_per_atom_in_ranges_from_the_fermi_level": {"−1.5 to 0 eV": 0.48, "−0.3 to 0 eV": 0.42, "0 to 0.3 eV": 0.42, "0 to 1.5 eV": 0.5}, "shares_at_the_fermi_level_percent": {"V 3d": 58, "S 3p": 23, "Pt 5d": 13, "the rest": 7}, "states_at_the_fermi_level_per_eV_per_atom_of_its_element": {"Pt 5d": 0.67, "V 3d": 0.76, "S 3p": 0.15}}, "structure": {"cell": {"a": 6.422, "c": 11.978}, "sites": [["Pt", "2a", 0, 0, 0], ["V", "2b", 0, 0, 0.25], ["V", "6h", 0.4894, 0.9788, 0.25], ["S", "4f", "1/3", "2/3", 0.1222], ["S", "12k", 0.168, 0.336, 0.6308]], "relaxed_in": "r²SCAN", "starting_structure": "a guess, made by putting other elements into a known structure and scaling its cell"}, "ground_state": {"method": "r²SCAN", "program": "our DFT code", "energy_above_hull_meV_per_atom": 104, "magnetic_order": "antiferromagnetic"}, "notes_on_the_results": {"notes": ["Within 1.5 eV of the Fermi level the density of states, per eV and atom and averaged over about 0.1 eV, is highest (1.07) at +1.25 eV. Within 1.5 eV of the Fermi level it is lowest (0.15) at +0.45 eV.", "The remaining notes are on the crystal's structure and ground state.", "Another structure of this formula, one built by analogy in space group P-1, lies 49 meV per atom below the crystal."]}, "run_times": {"this_property": ["Our DFT code, r²SCAN single point with density of states (26 atoms, 147 k-points, 864-point k-mesh for the density of states, spin-polarised): 5.2 min on 16 vCPUs (Intel Xeon)."]}}